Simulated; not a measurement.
{"reaction": "TaHCl4 + SiH4 → TaH2Cl3 + SiH3Cl", "what": "Exchange of ligands in the gas: Cl on Ta changes places with H on the Si of SiH4.", "about": "One reaction of two uncharged molecules in the gas. The first is a precursor for atomic layer or chemical vapour deposition, a fragment of one or the product of its earlier exchanges, and the other a co-reactant, etchant, by-product or radical that it may meet. Such reactions run where doses overlap, and are only analogues of those on a surface. The reaction was listed by rule, so the same pair may react faster in another way, and its molecules may never have been made. Each is taken as a monomer, though some, such as BH3 and many of Al's, dimerise. Formulas show which atoms are joined, and no multiple bonds.", "method": {"program": "PySCF 2.15.1, in Gaussian basis sets with density fitting. Elements beyond Kr have scalar-relativistic core potentials, and lighter ones no relativity.", "search": "The learned potential OrbMol-v2 searched each molecule's shapes, conformers and spins. It sought the path from random guesses with the bonds half made, and by drawing the free molecules together, and followed each saddle down on both sides. Isomers of one complex are taken to interconvert freely.", "structures": "The lowest few forms of each molecule and the lowest path's saddles were relaxed in ωB97X-D3(BJ), in def2-TZVP with def2-SVP on C and H. So were that path's intermediates, and the reactants' complex and the deepest one where the potential binds them by over 34 kJ/mol, in one whole spin. That functional also gave the harmonic vibrations (by finite differences), the dipoles, the Mayer bond orders and the Hirshfeld charges, whose free atoms are spherical, spin-restricted Hartree–Fock ones.", "energies": "Single points on those structures in def2-TZVPD, with no counterpoise correction. ωB97M-V is the main method, and each molecule has the spin that is lowest in it. Open shells are unrestricted, and so is a singlet saddle, pair's complex or molecule with a partly filled d shell, where ωB97X-D3(BJ) finds that lower. Those states were tested for stability only in that functional, from which the others start. The d⁰ molecules of Cr, Ru and Os were tested too, unless a doubt says otherwise, but are taken as open shells only where all four functionals prefer that by 8 kJ/mol or more, since exact exchange favours it. Other singlet molecules are restricted and untested. r²SCAN has no exact exchange, and usually puts barriers too low. Spin–orbit coupling is left out, but for the levels of free O, OH and halogen atoms, which are from separate first-order PBE0 runs in our DFT code.", "CCSD(T)": "On restricted Hartree–Fock orbitals with a frozen core, in def2-TZVPP, plus MP2's change on going to def2-QZVPP. It isn't extrapolated to a complete basis. Transition metals' outer s and p shells, and the d shells of Ga to Br and In to I, are correlated in these valence bases with no counterpoise correction, which overbinds their saddles and complexes (by up to 26 kJ/mol, or 39%, in a few tests in MP2).", "thermal_terms": "Ideal gases at 1 bar, of rigid rotors with unscaled harmonic vibrations, each in one conformer. The entropy of modes under about 100 cm⁻¹ is damped by Grimme's formula. All the methods share these terms.", "rates": "Transition-state theory from the free reactants over each saddle, with Eckart's tunnelling. That is in series with their meeting, as hard spheres 5 Å across, and with the products' parting, by detailed balance with such a meeting (or for a single product, with its falling apart at kT/h). They're forward rates, in the limit of high pressure, with any complex in a steady state. An error of 10 kJ/mol changes one eightfold at 300 °C. The shared entropies' error can be tenfold too, and isn't in the spread."}, "known_errors": ["Against measurements on small molecules, ωB97M-V missed three of our five marks. Its reaction enthalpies are off by 7 kJ/mol on average (8%) in 27 cases with no transition metal, which passed, and by 20 (24%) in 14 with one, which missed. Its 16 rates of abstraction are off threefold on average, which passed. Its 12 other rates are off twentyfold, and their changes between like cases by 106%, which missed. The worst are its only two of transition metals: Ti(NMe2)4 with NH3 is ten million times too slow, for no known reason, and Fe(CO)4 with H2, which changes spin, 20,000 times too fast. Its 20 activation energies are off by 7 kJ/mol (42%), which missed. In that order CCSD(T), which lacks that Ti case, is off by 6%, 16%, elevenfold, eightfold and 21%. Four more cases have no calculated rate. Nearly all the rates are of silanes and germanes, and none is of Mo, W, Ru, Rh or Ir, nor of an exchange between centres, a silylation, an addition to an oxo or a transfer of O.", "In 47 random cases with a rate, most of them small, a separate search from other random starts gave one over ten times higher in 1 (2%), by 300,000 times, and over ten times lower in 2.", "DFT refines only the potential's lowest saddle for a stage, unless that fails. "], "molecules": {"TaHCl4": {"spin": "singlet", "reacting_bonds": ["Ta–Cl 2.27 Å, order 1.20"], "charges_e": ["Ta +0.58"], "dipole_D": 0.38, "symmetry_number": 2}, "SiH4": {"spin": "singlet", "reacting_bonds": ["Si–H 1.48 Å, order 0.96"], "charges_e": ["Si +0.29"], "dipole_D": 0.0, "symmetry_number": 12}, "TaH2Cl3": {"spin": "singlet", "reacting_bonds": ["Ta–H 1.74 Å, order 0.98"], "charges_e": ["Ta +0.57"], "dipole_D": 0.38, "symmetry_number": 2}, "SiH3Cl": {"spin": "singlet", "reacting_bonds": ["Si–Cl 2.05 Å, order 1.13"], "charges_e": ["Si +0.34"], "dipole_D": 1.34, "symmetry_number": 3}}, "reaction_enthalpy_at_298_K_kJ_mol": {"ωB97M-V": 54.9, "PW6B95-D3(BJ)": 61.3, "PBE0-D3(BJ)": 59.9, "r²SCAN-D4": 64.3, "CCSD(T)": 60.4, "range": "9.4 kJ/mol, 16% of their mean size", "signs": "agree"}, "of_which_zero_point_kJ_mol": 2.8, "reaction_entropy_at_298_K_J_mol_K": 17.0, "ωB97M-V_reaction_free_energy_at_1_bar_kJ_mol": {"100 °C": 48.5, "200 °C": 46.7, "300 °C": 44.9, "400 °C": 43.1}, "paths": [{"whole_spin": "singlet", "tries": 192, "path": "The lowest found. A lower one may exist.", "stages": [{"saddle_between": "the reactants' complex and the products' complex, by descents in DFT", "imaginary_mode_cm-1": "262i", "enthalpy_over_the_free_reactants_at_298_K_kJ_mol": {"ωB97M-V": 85.0, "PW6B95-D3(BJ)": 81.7, "PBE0-D3(BJ)": 79.7, "r²SCAN-D4": 87.7, "CCSD(T)": 86.4, "range": "8.0 kJ/mol, 10% of their mean size", "signs": "agree"}, "of_which_zero_point_kJ_mol": 7.7, "entropy_at_298_K_J_mol_K": -146.4, "parting": ["Ta–Cl 2.50 Å, order 0.58", "Si–H 1.73 Å, order 0.38"], "forming": ["Ta–H 1.82 Å, order 0.53", "Si–Cl 2.31 Å, order 0.65"], "other_bonds_between_the_two": ["Ta–Si 3.17 Å, order 0.20"], "charge_on_the_first_reactants_atoms_e": 0.01, "structure_Å": "Ta 0.00 0.00 0.00; Cl -0.12 0.98 2.10; Cl 1.00 -2.02 1.08; Cl 2.02 0.25 -1.04; Cl -1.38 1.36 -1.15; H -0.63 -1.30 -0.97; Si -1.11 -2.19 2.00; H -2.09 -1.31 2.69; H -1.32 -1.01 0.76; H -1.74 -3.19 1.10; H -0.45 -2.89 3.13"}]}], "rates": {"°C": [100, 200, 300, 400], "log10_rate_constant_cm3_per_molecule_and_s": {"ωB97M-V": [-26.0, -23.4, -21.6, -20.4], "PW6B95-D3(BJ)": [-25.5, -23.0, -21.3, -20.1], "PBE0-D3(BJ)": [-25.2, -22.8, -21.1, -19.9], "r²SCAN-D4": [-26.4, -23.7, -21.9, -20.6], "CCSD(T)": [-26.2, -23.5, -21.7, -20.5], "range": [1.2, 0.9, 0.8, 0.7]}, "ωB97M-V_log10_chance_per_collision": [-16.6, -14.0, -12.3, -11.1], "ωB97M-V_limited_at_300_°C_by": "a saddle", "ωB97M-V_tunnelling_factor_at_the_highest_saddle": [1.0, 1.0, 1.0, 1.0]}, "run_times": ["search over shapes, conformers and spins, with the learned potential OrbMol-v2, 4 runs (5 to 6 atoms): 12 to 31 s each on 4 vCPUs (AMD EPYC, Intel Xeon).", "ωB97X-D3(BJ) relaxations and vibrations, and single points in four functionals, in PySCF, 3 runs (6 atoms): 204 to 275 s each on 8 vCPUs (Intel Xeon).", "ωB97X-D3(BJ) relaxations and vibrations, and single points in four functionals, in PySCF, 2 runs (5 atoms): 24 to 37 s each on 4 vCPUs (AMD EPYC).", "search for a reaction's path, with the learned potential OrbMol-v2, 2 runs (11 atoms): 286 to 493 s each on 16 vCPUs (AMD EPYC).", "ωB97X-D3(BJ) saddle search and vibrations, and single points in four functionals, in PySCF (11 atoms): 1,931 s on 8 vCPUs (AMD EPYC).", "CCSD(T) in a triple-zeta basis, and MP2 in that and a quadruple-zeta one, in PySCF (11 atoms): 2,450 s on 16 vCPUs (AMD EPYC).", "CCSD(T) in a triple-zeta basis, and MP2 in that and a quadruple-zeta one, in PySCF, 2 runs (6 atoms): 424 to 535 s each on 8 vCPUs (AMD EPYC).", "CCSD(T) in a triple-zeta basis, and MP2 in that and a quadruple-zeta one, in PySCF, 2 runs (5 atoms): 24 to 38 s each on 4 vCPUs (AMD EPYC).", "search for forms with the ligands in other places, with the learned potential OrbMol-v2 (6 atoms): 31 s on 4 vCPUs (AMD EPYC)."]}